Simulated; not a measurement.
{"title": "Diffusion of Pd through Mo₂C, as an interstitial", "series": ["Guests in Mo₂C, between the sites", "Pd in conducting carbides, between the sites"], "method": "Plane-wave PAW DFT in our DFT code, in a neutral periodic cell of the ideal crystal, of fixed size, at 0 K, with no zero-point energy or spin–orbit coupling. The learned potential PET-OMat-S 1.0 proposed starting structures, and gives none of the values. r²SCAN relaxed them with quicker settings: a 2×2×2 k-mesh, a smearing of 0.2 eV, coarser grids, larger cores for a host's late metals, and plane waves that fade out around 390 eV. r²SCAN's energies are single points at those structures, on a 6×6×5 mesh (interpolated from a coarser one) with that cutoff at 450 eV and a search for lower electronic and magnetic states, and are extrapolated from a smearing of 0.1 eV to none. PBEsol, RPBE and optB86b-vdW gave single points on the coarse mesh, with spin only where r²SCAN has moments and with those structures stretched to each one's own lattice, and take r²SCAN's correction for the mesh.", "search": "The potential found 10 forms and tried 32 paths between them. r²SCAN then made 17 relaxations, screened the saddles that could matter by single points, and made 18 climbing-image elastic bands, from bent starts. No saddle's vibrations were calculated. The search lets the guest push out a host atom that stays near, but adds no other defect to the ideal crystal. This is diffusion through the perfect lattice, while in a real film grain boundaries are often much faster.", "definitions": "The migration barrier is the highest saddle of the lowest path found on which the guest can travel without end, over the defect's lowest form. The highest saddle over the guest's own element is the solution energy plus the barrier. The guest comes from face-centred cubic Pd. The host's formation energy takes its carbon from diamond. A relaxation volume is by how much the defect would swell the crystal at a fixed shape (which the bulk modulus also assumes), and directions are on the conventional cell's three axes.", "known_errors": "Interstitials' barriers in compounds haven't been checked against measurements. In tests, a final mesh 1.6 times as dense moved 9 barriers by 0.01 eV on average (0.4% of their size, and 0.03 eV at most), and 21 vacancies' formation energies by 0.03 eV on average (1.4% of their size, and 0.13 eV at most). Cells of twice the size moved 14 barriers by 0.09 eV on average (3.0% of their size, and 0.39 eV at most), and 12 vacancies' formation energies by 0.07 eV on average (2.3% of their size, and 0.29 eV at most). VASP in our DFT code's place moved 7 barriers by 0.01 eV on average (0.3% of their size, and 0.02 eV at most), and 4 vacancies' formation energies by 0.01 eV on average (0.3% of their size, and 0.02 eV at most). The search can miss a lower path or form. Of 53 routes that a test searched again, twice as hard and with other potentials, 4 ended with a saddle or a resting form over 0.1 eV lower, and 2 with one that much higher, by up to 23% of the barrier. ", "host": {"name": "Mo₂C", "structure": "anti-α-PbO₂ type", "space_group": "Pbcn (60)", "r²SCAN lattice constants, Å": [4.725, 6.052, 5.209], "r²SCAN bulk modulus, GPa": 308, "supercell": "144 sites, at least 12.05 Å from their images", "formation energy, eV per atom": {"r²SCAN": -0.17, "PBEsol": -0.2, "RPBE": -0.18, "optB86b-vdW": -0.19}, "r²SCAN mean Bader charges, e": {"Mo": 0.8, "C": -1.61}, "r²SCAN chemical potentials, in eV from the pure elements'": {"Mo-rich": {"Mo": 0.0, "C": -0.51}, "C-rich": {"Mo": -0.25, "C": 0.0}}}, "values": {"migration barrier, eV": {"r²SCAN": 0.9, "PBEsol": 0.87, "RPBE": 0.85, "optB86b-vdW": 0.83}, "solution energy, eV": {"r²SCAN": 5.27, "PBEsol": 5.34, "RPBE": 5.29, "optB86b-vdW": 5.18}, "highest saddle over the guest's own element, eV": {"r²SCAN": 6.17, "PBEsol": 6.2, "RPBE": 6.14, "optB86b-vdW": 6.01}, "directions": "That barrier is for travel along [0 0 1] or any equivalent.", "migration barrier in all three dimensions, eV": {"r²SCAN": 1.83, "PBEsol": 1.91, "RPBE": 1.78, "optB86b-vdW": 1.87}, "agreement": "r²SCAN, PBEsol, RPBE and optB86b-vdW put the migration barrier from 0.83 to 0.90 eV, a spread of 8% of r²SCAN's value."}, "rates": {"about": "Each is log₁₀ of a rate in s⁻¹, as ν exp(−E/kT) with that functional's energy. ν is 2.2 THz, the frequency in a sine-shaped well of the limiting hop's r²SCAN height, length and mass. That leaves out the entropy and the number of equivalent hops, which can add two or more decades, and an error of 0.1 eV is 0.75 decades at 400 °C.", "one interstitial's passages over the highest saddle": {"100 °C": {"r²SCAN": 0.2, "PBEsol": 0.7, "RPBE": 0.8, "optB86b-vdW": 1.1}, "400 °C": {"r²SCAN": 5.6, "PBEsol": 5.9, "RPBE": 6.0, "optB86b-vdW": 6.1}, "800 °C": {"r²SCAN": 8.1, "PBEsol": 8.3, "RPBE": 8.3, "optB86b-vdW": 8.4}}}, "the lowest form, in r²SCAN": {"form": "The guest lies off the sites, 1.7 Å from the nearest.", "guest's nearest atoms' distances, Å": {"Mo": [2.32, 2.36, 2.47, 2.53, 2.67, 2.75], "C": [2.33, 2.53, 2.7, 2.99]}, "guest's Bader charge, e": -0.59, "guest's Bader volume, Å³": 14.9, "guest's moment, μB": 0.0, "relaxation volume, Å³": 17.3, "atoms around the guest (x y z from it, Å)": "Mo 1.71 -0.48 1.50; C -2.25 -0.17 -0.58; Mo -1.49 1.82 0.20; Mo -1.36 -2.02 0.43; C 2.45 -0.16 -0.58; Mo 1.34 1.45 -1.58; Mo -1.17 -0.16 -2.40; C 0.05 -1.75 2.06; Mo 1.41 -1.80 -1.52; C 0.14 2.92 -0.64; Mo -1.04 -0.14 2.87; C 0.08 -3.18 -0.58; Mo 1.26 2.79 1.13; C -2.31 1.33 2.05"}, "the highest saddle, in r²SCAN": {"on a hop in which": "the guest moves 2.86 Å", "guest's nearest atoms' distances, Å": {"C": [2.33, 2.39, 2.49], "Mo": [2.35, 2.46, 2.7, 2.7, 2.71, 2.74]}, "guest's Bader charge, e": -0.41, "guest's Bader volume, Å³": 14.7, "guest's moment, μB": 0.0, "relaxation volume, Å³": 16.3, "atoms around the guest (x y z from it, Å)": "C -0.43 1.95 -1.19; Mo 1.76 1.35 -0.77; C 1.85 0.41 1.46; Mo -1.95 -1.33 0.69; C 1.93 -1.02 -1.19; Mo -1.65 0.45 -2.09; Mo 0.69 -1.09 2.38; Mo -1.73 2.01 0.52; Mo 0.74 -2.62 -0.29; C -0.45 -2.63 1.45; Mo 0.75 1.96 2.33; Mo 0.71 -1.04 -2.87; C -2.85 0.42 1.44; C -2.85 -1.06 -1.18; Mo 3.08 -1.05 0.54"}, "path": {"about": "Energies here are r²SCAN's with the quicker settings, over form A, which is the lowest with the final ones. These hops can be repeated without end, and each round advances the guest by 2.6 Å along [0 0 1] on average.", "forms": {"A": {"energy, eV": 0.0, "form": "The guest lies off the sites, 1.7 Å from the nearest."}}, "hops": [{"from": "A", "to": "A", "in which": "the guest moves 2.86 Å", "top, eV": 0.89}]}, "run_times": ["r²SCAN relaxation of the perfect supercell, in our DFT code (144 atoms): 133 s on 16 vCPUs (AMD EPYC).", "r²SCAN single points at the full cutoff, on the fine mesh with a search for lower electronic states, and on the coarse mesh, in our DFT code (144 atoms): 696 s on 32 vCPUs (AMD EPYC).", "single points in PBEsol, RPBE, optB86b-vdW, in our DFT code (144 atoms): 395 s on 8 vCPUs (AMD EPYC).", "relaxations of a reference crystal or molecule in each functional, in our DFT code, 8 runs (1 to 12 atoms): 5 to 66 s each on 8 vCPUs (AMD EPYC, Intel Xeon).", "a search for forms and paths with the learned potential PET-OMat-S 1.0, which only proposes structures (145 atoms): 740 s on 8 vCPUs (AMD EPYC).", "a stretch of the search for the lowest path, which is many r²SCAN relaxations and elastic bands, in our DFT code (145 atoms): 647 s on one H100.", "r²SCAN single points at the full cutoff, on the fine mesh with a search for lower electronic states, and on the coarse mesh, in our DFT code, 5 runs (145 atoms): 42 to 44 s each on one H100.", "single points in PBEsol, RPBE, optB86b-vdW, in our DFT code (145 atoms): 44 s on one H100."]}